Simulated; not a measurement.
{"formula": "Mn5Si", "space_group": "Cmmm", "property": "magnetic ground state among collinear orders", "method": {"name": "r²SCAN", "program": "dft", "known_error": "On metals of V to Ni other than oxides and halides in our tests, it told rightly whether a magnet has a net moment or is an antiferromagnet in 82 of 96, made strong magnets' net moments 14% too large on average, and gave moments to 13 of 22 that have no magnetic order. Its competing phases and elements may have used one too. Put on one zero, their energies agreed within 0.13 meV per atom in nine of ten, but about one magnetic run in fifty ended in another state."}, "notes": ["The moments are spins alone, and a site's is that within a sphere whose radius is about 0.4 of its atom's shortest bond.", "A label such as Mn1 counts that element's sites, in the structure's order.", "Moments that are too large can reverse the polarisation's sign, as they do in iron.", "In our tests r²SCAN made most magnetic metals' net moments too large, a few by over half. A weak moment can be several times too large, and even a large one may not be real.", "r²SCAN's large moments on Mn made several metals' volumes over 5% too large in our tests."], "caution": "Some of these results are doubtful; see the notes after them.", "values": {"magnetic_order": "ferrimagnetic", "kind_of_order_is_decided_in_this_method": false, "net_moment_μB_per_formula_unit": 2.09, "magnetisation_T": 0.31, "site_moments_μB": {"Mn1": 3.09, "Mn2": [3.09, -3.57], "Mn3": [3.12, -3.59], "Si": -0.05}, "spin_polarisation_at_fermi_level_percent": -9, "list_of_orders": [{"order": "the ground state's order (spins opposed in half of the Mn1–Mn2 pairs at 2.60 Å, half of the Mn1–Mn3 pairs at 2.61 Å and all of the Mn3–Mn3 pairs at 2.66 Å)", "energy_meV_per_magnetic_atom": -211}, {"order": "spins opposed in all of the Mn1–Mn2 pairs at 2.60 Å, all of the Mn1–Mn3 pairs at 2.61 Å and all of the Mn3–Mn3 pairs at 2.66 Å", "energy_meV_per_magnetic_atom": -168}, {"order": "spins opposed in none of the Mn1–Mn2 pairs at 2.60 Å, all of the Mn1–Mn3 pairs at 2.61 Å and none of the Mn3–Mn3 pairs at 2.66 Å", "energy_meV_per_magnetic_atom": -157}, {"order": "parallel spins", "energy_meV_per_magnetic_atom": 0}]}, "structure": {"cell": {"a": 3.837, "b": 10.786, "c": 3.827}, "sites": [["Mn", "2a", 0, 0, 0], ["Mn", "4i", 0, 0.3375, 0], ["Mn", "4j", 0, 0.1643, 0.5], ["Si", "2c", 0.5, 0, 0.5]], "relaxed_in": "r²SCAN", "starting_structure": "a guess, made by putting other elements into a known structure and scaling its cell"}, "ground_state": {"method": "r²SCAN", "program": "dft", "energy_above_hull_meV_per_atom": 44}, "notes_on_the_results": {"notes": ["By their coarse meshes of k-points, the list's energies can be several meV off.", "The polarisation is averaged over about 0.1 eV, and is negative since it favours the minority spin.", "The magnetic order is undecided, since most of the net moment is that of Mn spins, alone or in chains or layers, on which the other spins' couplings largely cancel, and no order was obtained that differs only in that these alternate. The values are for the one that ends lowest. Spins are opposed in half of the Mn1–Mn2 pairs at 2.60 Å and in half of the Mn1–Mn3 pairs at 2.61 Å.", "This is the lowest state found from 45 collinear starts. The list's distances and energies, per Mn, are from rougher runs with fewer k-points, on one structure close to the final one. With the two compared states relaxed and with the full k-points, this state lies 179 meV per Mn below parallel spins. The list leaves out further states, from −152 up.", "By our own fit to the orders' energies, the couplings compete. So a non-collinear order, which this search leaves out, is likely to be lower.", "In its magnetic order, a distortion shifts atoms by up to 0.09 Å, which is averaged out in the structure that is given."]}}